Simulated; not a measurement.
{"property": "segregation of a dopant, solute or vacancy to a planar fault", "host": "GaP", "host_structure": "zinc-blende", "fault": "intrinsic stacking fault on (1 1 1)", "guest": "interstitial He, neutral", "series": ["Interstitials at the intrinsic stacking fault on (1 1 1) in zinc-blende GaP"], "definition": "A segregation energy is that of the cell with the guest at a site, less that with it at the reference, 11.5 Å from the fault's middle. A negative one means that the fault binds the guest. The record is for this charge alone, which needn't be the stable one.", "method": "r²SCAN in VASP 6.6.1, with plane waves and PAW, in a fixed periodic cell of 192 sites, in which the faults lie 25 Å apart and the guest 13.4 Å from its images. The learned potential PET-MAD, which knows no charge, relaxed 31 starts, in the empty spheres and bonds near the fault and far from it. r²SCAN relaxed every atom from 8 starts, among them the potential's lowest forms, shaken and without symmetry. It took the PAW files P, Ga and He, and our own optimiser moved the atoms. Any Bader charges are critic2's, on VASP's grid, and any moments are within the PAW spheres. The plane waves had a cutoff of 520 eV, with Gaussian smearing of 0.01 eV, and energies are taken to zero width. The k-mesh was 2×2×1, shifted off Γ. Each final structure was run with and without spin, unless it had closed shells and a gap of over 0.4 eV, and the lower state kept. HSE06 and PBEsol repeated the main sites as single points on r²SCAN's structures, at 520 and 520 eV. The structures were scaled by 1.001 for PBEsol, which brings the pure host to that functional's own volume. HSE06 began from r²SCAN's spin, at the one k-point (¼, ¼, ¼) and with a coarser grid for the orbitals, and its energies add r²SCAN's change from those to its own mesh and grid. There is no spin–orbit coupling, and no vibration or temperature. Neighbours are listed out to 2.89 Å, or to 1.22 times the nearest one's distance if that is more. The clean fault's and the perfect crystal's values are from smaller cells, with their own meshes and cutoffs.", "known_errors": "No segregation energy has been checked against a measurement. Wider or longer cells moved ten guests' energies by 0.003 eV (3%) on average, and at most by 0.019. A search with about three times the starts, and harder shakes, changed one of 32 cases drawn at random by over 0.01 eV: an interstitial H, by 0.08. None of those guests had a lone pair. Any checks and tests that are quoted were made in another program, our DFT code, on like cells. On 33 cases in semiconductors, the two programs' segregation energies differed on average by 0.005 eV (2%) in r²SCAN and 0.004 (2%) in HSE06, and at most by 0.04 of 1.5 eV.", "segregation_energy_on_the_lowest_site_found_in_the_fault's_own_layers_eV": {"r2SCAN": -0.225, "HSE06": -0.219, "PBEsol": -0.206}, "agreement": "The methods agree on the sign. They span 0.019, or 9% of their mean size.", "sites": [{"height_ang": -1.69, "segregation_energy_eV": {"r2SCAN": -0.225, "HSE06": -0.219, "PBEsol": -0.206}, "r2SCAN": {"neighbours_ang": "3 Ga at 2.521, 3 P at 2.613, 3 P at 2.913, 3 Ga at 3.052", "bader_charge_e": -0.1, "gap_on_a_mesh_that_misses_the_band_edges_eV": 2.08}}, {"height_ang": 4.36, "segregation_energy_eV": {"r2SCAN": 0.006}, "r2SCAN": {"neighbours_ang": "2 Ga at 2.412, 2 Ga at 2.417, 2 P at 2.741, 4 P at 2.745", "bader_charge_e": -0.1, "gap_on_a_mesh_that_misses_the_band_edges_eV": 2.06}}, {"height_ang": 10.67, "segregation_energy_eV": {"r2SCAN": 0.0}, "r2SCAN": {"neighbours_ang": "3 Ga at 2.415, 1 Ga at 2.418, 6 P at 2.744", "bader_charge_e": -0.1, "gap_on_a_mesh_that_misses_the_band_edges_eV": 2.06}}, {"height_ang": -10.67, "segregation_energy_eV": {"r2SCAN": 0.193}, "r2SCAN": {"neighbours_ang": "4 P at 2.417, 4 Ga at 2.743, 2 Ga at 2.747", "bader_charge_e": -0.1, "gap_on_a_mesh_that_misses_the_band_edges_eV": 2.06}}, {"height_ang": -11.46, "role": "the reference", "stands_at_eV": 0.0, "r2SCAN": {"neighbours_ang": "3 Ga at 2.413, 1 Ga at 2.416, 5 P at 2.743, 1 P at 2.746", "bader_charge_e": -0.1, "gap_on_a_mesh_that_misses_the_band_edges_eV": 2.06}}], "relaxation_volume_at_the_reference_from_the_cell's_pressure_r2SCAN_ang3": 3.8, "clean_fault_r2SCAN": {"energy_mJ_per_m2": 45.1, "expansion_along_the_normal_ang": 0.031, "volume_for_each_site_ang3": 20.44}, "perfect_crystal_r2SCAN": {"space_group": "F-43m (216)", "unstrained_cell_to_which_the_indices_refer": {"a_ang": 5.466, "b_ang": 5.466, "c_ang": 5.466, "alpha": 90.0, "beta": 90.0, "gamma": 90.0}, "bulk_modulus_at_fixed_shape_and_sites_GPa": 91, "unstrained_gap_on_its_own_denser_mesh_eV": 1.9}, "structures_r2SCAN": {"about": "The atoms are those nearest the guest, in Å from it, with z along the fault's normal.", "cell_ang": [[11.596, -6.695, 0.0], [0.0, 13.39, 0.0], [0.0, 0.0, 25.28]], "at_a_height_of_-1.69_ang": ["He 0.000 0.000 0.000", "Ga -1.968 1.137 -1.092", "Ga 0.000 -2.272 -1.093", "Ga 1.968 1.137 -1.092", "P 1.962 1.133 1.300", "P -1.964 1.133 1.300", "P -0.001 -2.267 1.300", "P -1.933 -1.115 -1.873", "P 1.933 -1.115 -1.873", "P 0.000 2.232 -1.873", "Ga -0.001 2.231 2.083", "Ga 1.931 -1.116 2.083", "Ga -1.934 -1.116 2.083"], "at_the_reference": ["He 0.000 0.000 0.000", "Ga 1.969 1.136 -0.804", "Ga -1.973 1.135 -0.804", "Ga -0.003 -2.276 -0.804", "Ga -0.002 -0.003 2.416", "P -0.003 2.236 -1.584", "P 1.937 1.117 1.585", "P 1.936 -1.122 -1.584", "P -1.943 1.117 1.585", "P -0.003 -2.242 1.584", "P -1.943 -1.122 -1.584"]}, "run_times": ["r²SCAN relaxation of the perfect crystal, in VASP (2 atoms): 101 s on 16 vCPUs (AMD EPYC).", "r²SCAN relaxation of a fault, with single points of it and of the perfect crystal, in VASP (16 atoms): 379 s on 32 vCPUs (AMD EPYC).", "a search of a guest's sites and forms on the learned potential PET-MAD (192 atoms): 120 s on 16 vCPUs (Intel Xeon).", "r²SCAN runs of the wide cell without a guest, in VASP, 2 runs (192 atoms): 662 to 2,044 s each on 32 vCPUs (AMD EPYC, Intel Xeon).", "r²SCAN relaxation and single point of a guest at one site, in VASP, 8 runs (193 atoms): 1,728 to 3,627 s each on 32 vCPUs (AMD EPYC, Intel Xeon).", "HSE06 single points on r²SCAN's structures, in VASP, 2 runs (193 atoms): 3,032 to 4,083 s each on 32 vCPUs (Intel Xeon).", "PBEsol search for the perfect crystal's volume, in VASP (2 atoms): 11 s on 16 vCPUs (AMD EPYC).", "PBEsol single points on r²SCAN's structures, in VASP, 2 runs (193 atoms): 433 to 514 s each on 32 vCPUs (AMD EPYC)."]}